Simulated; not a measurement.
{"formula": "LaCuGa", "space_group": "C2/m", "property": "Bader charges", "method": {"name": "r²SCAN, with Bader's analysis of the density", "program": "our DFT code", "known_error": "In our tests on over 100 crystals, our DFT code's and VASP's mean charges of an element differed by 0.01 e in the median, and by about 0.3 e at most, in perchlorates, where our DFT code's match a calculation with all the electrons."}, "notes": ["A Bader charge is not an oxidation state: in a salt it's usually smaller, and in an alloy it also counts how the atoms share the space.", "Our own script averages the atoms' charges, and gives any maximum of the density on a bond between two like atoms of a non-metal or metalloid to those atoms.", "Electrons between the atoms, as in an electride, count as an atom's unless the density has a maximum there."], "structure": {"cell": {"a": 10.393, "b": 4.491, "c": 7.57, "beta": 132.98}, "sites": [["La", "4i", 0.0339, 0, 0.296], ["Cu", "4i", 0.3275, 0, 0.2766], ["Ga", "4i", 0.3375, 0, 0.8898]], "relaxed_in": "r²SCAN", "starting_structure": "a guess, made by putting other elements into another crystal's structure, and relaxing or resizing it with learned potentials"}, "values": {"mean_charges_e": {"La": 1.38, "Cu": -0.69, "Ga": -0.7}, "mean_basin_volumes_Å3": {"La": 23.0, "Cu": 19.6, "Ga": 22.0}}, "ground_state": {"method": "r²SCAN", "program": "our DFT code", "energy_above_hull_meV_per_atom": 29, "magnetic_order": "none"}, "run_times": {"this_property": ["Our DFT code, r²SCAN single point with Bader charges (6 atoms, 768 k-points): 35 s on 4 vCPUs (AMD EPYC)."]}}